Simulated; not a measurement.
{"formula": "Sr2LuRhO6", "space_group": "P2_1/c", "property": "orbital make-up of the electronic states", "method": {"name": "r²SCAN, with Löwdin's projections of the states", "program": "our DFT code", "known_error": "In our tests on 61 crystals, our DFT code and VASP agreed within 0.05 eV on a centre and 1 point on a share nine times in ten, but another choice of orbitals often changes a share by 10 to 60% of itself, and typically moves a centre by 0.1 eV, or by 0.3 for an early metal's d and 0.7 for a metal's p."}, "notes": ["Our DFT code projects the states on free atoms' orbitals, made orthogonal by Löwdin's method, and our own script averages over energy, so counts and shares are approximate.", "A shell's centre is the mean energy of the middle 80% of its filled states, over all its element's atoms, and its marks are the means around their 10% and 90% points. Its count includes its share of the bonds, so a formally empty shell has one too.", "What a shell has below the lowest energy that is counted, as in the 2s bands of N, O and F, is left out, so its count can be short.", "Energies are from the Fermi level, and states are counted down to −12 eV. A shell may have gaps between its marks, so its centre is a mean and needn't be a level. Weight in a distant band can pull a mark far out, and the centre too.", "Densities of states are of both spins, and are converged to about 5%, except beside narrow peaks and in dips. Those at the Fermi level are averaged over about 0.1 eV, so beside a steep edge they take in its tail.", "The rest of the states lies in shells that aren't named, such as most elements' outer s, or in no orbital, as between the atoms. Most metals' empty p shells aren't projected on, so their neighbours' counts and shares take in part of that weight.", "The empty d shell of Sr is projected on for the shares, and not for the counts.", "The d shells of Sr and Lu are wide enough to take in part of the neighbours' states, so their weight in the filled states and at the Fermi level can be too high.", "r²SCAN puts Lu's filled 4f levels too high, so their centre is too shallow.", "These states are calculated without spin–orbit coupling, which would split Lu 4f.", "The remaining notes are on the crystal's structure and ground state.", "Without a U, r²SCAN can turn an insulating oxide or halide with moments into a metal.", "r²SCAN can give a metal moments that are too large, or that the real one lacks, and can choose the wrong order."], "caution": "The crystal's structure or ground state is in some doubt; see the notes after the results.", "values": {"filled_shells": {"Lu 5d": {"electrons_per_atom": 1.4, "centre_eV": -3.38, "lower_mark_eV": -5.8, "upper_mark_eV": -1.5}, "Lu 4f": {"electrons_per_atom": 14.0, "centre_eV": -2.46, "lower_mark_eV": -2.9, "upper_mark_eV": -1.8}, "Rh 4d": {"electrons_per_atom": 6.7, "centre_eV": -4.39, "lower_mark_eV": -6.1, "upper_mark_eV": -0.6}, "O 2p": {"electrons_per_atom": 5.0, "centre_eV": -2.9, "lower_mark_eV": -5.5, "upper_mark_eV": -1.2}}, "states_at_the_fermi_level_per_eV_per_atom": 0.36, "mean_states_per_eV_per_atom_in_ranges_from_the_fermi_level": {"−1.5 to 0 eV": 0.53, "−0.3 to 0 eV": 0.25, "0 to 0.3 eV": 0.44, "0 to 1.5 eV": 0.13}, "shares_at_the_fermi_level_percent": {"Rh 4d": 50, "O 2p": 41, "Sr 4d": 3, "Lu 5d": 2, "Lu 4f": 2, "the rest": 3}, "states_at_the_fermi_level_per_eV_per_atom_of_its_element": {"Sr 4d": 0.05, "Lu 5d": 0.069, "Lu 4f": 0.056, "Rh 4d": 1.8, "O 2p": 0.24}}, "structure": {"cell": {"a": 5.728, "b": 5.726, "c": 9.887, "beta": 125.11}, "sites": [["Sr", "4e", 0.2563, 0.0269, 0.751], ["Lu", "2a", 0, 0, 0], ["Rh", "2d", 0.5, 0, 0.5], ["O", "4e", 0.2002, 0.0106, 0.2629], ["O", "4e", 0.2651, 0.7073, 0.0326], ["O", "4e", 0.3279, 0.2306, 0.0333]], "relaxed_in": "r²SCAN", "starting_structure": "a guess, made by putting other elements into another crystal's structure, and relaxing or resizing it with learned potentials"}, "ground_state": {"method": "r²SCAN", "program": "our DFT code", "energy_above_hull_meV_per_atom": 0, "magnetic_order": "ferromagnetic"}, "notes_on_the_results": {"notes": ["Within 1.5 eV of the Fermi level the density of states, per eV and atom and averaged over about 0.1 eV, is highest (1.28) at the lower end of that range. Within 1.5 eV of the Fermi level it is lowest (0.000) at +1.45 eV.", "The remaining notes are on the crystal's structure and ground state.", "The ground state leaves out spin–orbit coupling, which is strong on Rh, and can change or remove the moments, and with them the order and any gap."]}, "run_times": {"this_property": ["Our DFT code, r²SCAN single point with density of states, 2 runs (20 atoms, 180 k-points, 1,152-point k-mesh for the density of states, spin-polarised): 2.9 to 3.4 min each on 16 vCPUs.", "Of these, the runs added for the analysis of the shells (methods run: r²SCAN) used 46 vCPU-minutes.", "Of these, the runs added for the analysis of the Fermi level (methods run: r²SCAN) used 54 vCPU-minutes.", "A calculation may also rest on runs that weren't added for it."]}}